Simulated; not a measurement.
{"formula": "TiSn", "space_group": "Pnma", "property": "plasma frequency and Fermi velocity", "method": {"name": "r²SCAN", "program": "The DFT code and BoltzTraP2 26.3.1", "known_error": "In our tests on 28 metals, its plasma frequencies missed the measured ones by 13% in the median and were mostly too high, most of all in the magnets Fe and FeSn, at 1.7 and 2.6 times the measured."}, "notes": ["BoltzTraP2 interpolated the bands from 10658 irreducible k-points. The sums over the Fermi surface are at 300 K, without spin–orbit coupling. The plasma frequency is Drude's, unscreened. All electrons are taken to have one mean free path λ, which isn't calculated. Correlations that make electrons heavier are left out."], "values": {"plasma_frequency_eV": 1.67, "rms_fermi_velocity_1e5_m_per_s": 2.82, "resistivity_times_mean_free_path_1e-16_ohm_m2": 51.5, "lowest_plasma_frequency_eV": 1.58, "highest_plasma_frequency_eV": 1.76, "resistivity_times_mean_free_path_along_best_axis_1e-16_ohm_m2": 46.7, "resistivity_times_mean_free_path_along_worst_axis_1e-16_ohm_m2": 56.2}, "structure": {"cell": {"a": 7.087, "b": 4.177, "c": 5.453}, "sites": [["Ti", "4c", 0.1877, 0.25, 0.1515], ["Sn", "4c", 0.0482, 0.25, 0.6795]], "relaxed_in": "r²SCAN", "starting_structure": "a guess, made by putting other elements into a structure that a learned potential had relaxed, and scaling its cell"}, "ground_state": {"method": "r²SCAN", "program": "dft", "energy_above_hull_meV_per_atom": 181, "magnetic_order": "none"}, "notes_on_the_results": {"notes": ["The plasma frequency is 1.76 eV along b, 1.66 along c and 1.58 along a, with a root mean square of 1.67. On their own k-mesh, these sums have 0.27 states per eV and atom at the Fermi level.", "The resistivity times λ is 46.7 × 10⁻¹⁶ Ω m² along b, 52.6 along c and 56.2 along a, with a harmonic mean of 51.5."]}, "run_times": {"this_property": ["r²SCAN single point with band energies (8 atoms, 280 k-points, bands at 96 k-points): 17 s on 4 vCPUs (AMD EPYC).", "r²SCAN single point with band energies, 15 runs (8 atoms, 280 k-points): from 9 s (bands at 320 k-points) to 38 s (bands at 2,132 k-points) on 16 vCPUs (AMD EPYC), summing to 5.3 min.", "BoltzTraP2, band interpolation and Boltzmann transport, 4 runs (8 atoms, 7 bands): from 2 s (96 irreducible k-points) to 9 s (1,449 irreducible k-points) on 4 vCPUs (AMD EPYC), summing to 18 s.", "BoltzTraP2, band interpolation and Boltzmann transport, 2 runs (8 atoms, 7 bands): 67 s (4,000 irreducible k-points) and 8.5 min (10,658 irreducible k-points) on 32 vCPUs (AMD EPYC).", "Together these used 6.6 vCPU-hours."]}}